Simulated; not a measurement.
{"series": "Ordered monolayers: R–NH₂ → RNH₂*; bare Mo(110); 4.09 molecules per nm²", "what_changes": "the tail", "about": "These values are gathered from the members' own records, and the series may have further members that aren't given here. A pair of members is compared in the methods that have both. The methods disagree on it if two put it in opposite orders, each by more than any stated margin, and it's otherwise too close to tell if one is within that margin. Signs are counted likewise. A percentage is null where the mean size is within the margin. Agreement between methods doesn't show that they're right.", "quantities": [{"quantity": "the energy of the equation, per molecule, in eV", "methods_and_checks": ["Plane-wave PAW DFT in VASP 6.6.1, at 0 K with no vibrations. rev-vdW-DF2 relaxed the structures, and r²SCAN+rVV10, optB88-vdW and BEEF-vdW are single points on those. These calculations missed our marks against measured monolayers, as their changes of work function are off by 69 to 87%, mostly too negative, and their energies are unchecked. A second, harder search of 55 random layers found a packing over 0.1 eV lower for 3 of them, by up to 0.3 eV (16%). It moved their changes of work function, which depend strongly on the packing, by about 0.14 eV (12%) on average, and by up to 1.6 eV."], "members": [{"member": "R = butyl", "rev-vdW-DF2": -1.3, "r²SCAN+rVV10": -1.36, "optB88-vdW": -1.42, "BEEF-vdW": -0.91}, {"member": "R = phenyl", "note": "Not every molecule has a bond to the face, going by distances. A ring has leant over, and binds the metal through its own carbons, so its values are unlike an upright layer's, which in BEEF-vdW is often the lower.", "rev-vdW-DF2": -1.9, "r²SCAN+rVV10": -2.06, "optB88-vdW": -1.88, "BEEF-vdW": -1.27}, {"member": "R = octyl", "rev-vdW-DF2": -1.64, "r²SCAN+rVV10": -1.72, "optB88-vdW": -1.91, "BEEF-vdW": -1.12}, {"member": "R = dodecyl", "rev-vdW-DF2": -1.98, "r²SCAN+rVV10": -2.08, "optB88-vdW": -2.39, "BEEF-vdW": -1.37}, {"member": "R = octadecyl", "rev-vdW-DF2": -2.53, "r²SCAN+rVV10": -2.63, "optB88-vdW": -3.15, "BEEF-vdW": -1.86}], "agreement": {"margin": 0.1, "all methods": {"on_each_member's_sign": {"agree": 5, "disagree": 0}, "on_each_pair's_order": {"agree": 8, "disagree": 0, "too_close_to_tell": 2}}, "r²SCAN+rVV10 against rev-vdW-DF2": {"on_each_member's_sign": {"agree": 5, "disagree": 0}, "on_each_pair's_order": {"agree": 9, "disagree": 0, "too_close_to_tell": 1}, "mean_difference": -0.1, "mean_absolute_difference_as_percent_of_the_mean_size": 5.3, "mean_absolute_difference_in_changes_between_members_as_percent_of_their_mean_size": 7.9}, "optB88-vdW against rev-vdW-DF2": {"on_each_member's_sign": {"agree": 5, "disagree": 0}, "on_each_pair's_order": {"agree": 8, "disagree": 0, "too_close_to_tell": 2}, "mean_difference": -0.28, "mean_absolute_difference_as_percent_of_the_mean_size": 15.4, "mean_absolute_difference_in_changes_between_members_as_percent_of_their_mean_size": 56.1}, "BEEF-vdW against rev-vdW-DF2": {"on_each_member's_sign": {"agree": 5, "disagree": 0}, "on_each_pair's_order": {"agree": 9, "disagree": 0, "too_close_to_tell": 1}, "mean_difference": 0.564, "mean_absolute_difference_as_percent_of_the_mean_size": 30.2, "mean_absolute_difference_in_changes_between_members_as_percent_of_their_mean_size": 23.9}}}, {"quantity": "the change of work function, in eV", "methods_and_checks": ["Plane-wave PAW DFT in VASP 6.6.1, at 0 K with no vibrations. rev-vdW-DF2 relaxed the structures, and r²SCAN+rVV10, optB88-vdW and BEEF-vdW are single points on those. These calculations missed our marks against measured monolayers, as their changes of work function are off by 69 to 87%, mostly too negative, and their energies are unchecked. A second, harder search of 55 random layers found a packing over 0.1 eV lower for 3 of them, by up to 0.3 eV (16%). It moved their changes of work function, which depend strongly on the packing, by about 0.14 eV (12%) on average, and by up to 1.6 eV."], "members": [{"member": "R = butyl", "rev-vdW-DF2": -2.5, "r²SCAN+rVV10": -2.61, "optB88-vdW": -2.5, "BEEF-vdW": -2.44}, {"member": "R = phenyl", "note": "Not every molecule has a bond to the face, going by distances. A ring has leant over, and binds the metal through its own carbons, so its values are unlike an upright layer's, which in BEEF-vdW is often the lower.", "rev-vdW-DF2": -2.15, "r²SCAN+rVV10": -2.27, "optB88-vdW": -2.13, "BEEF-vdW": -2.01}, {"member": "R = octyl", "rev-vdW-DF2": -2.44, "r²SCAN+rVV10": -2.55, "optB88-vdW": -2.44, "BEEF-vdW": -2.39}, {"member": "R = dodecyl", "rev-vdW-DF2": -2.45, "r²SCAN+rVV10": -2.56, "optB88-vdW": -2.45, "BEEF-vdW": -2.41}, {"member": "R = octadecyl", "rev-vdW-DF2": -2.51, "r²SCAN+rVV10": -2.64, "optB88-vdW": -2.51, "BEEF-vdW": -2.47}], "agreement": {"margin": 0.3, "all methods": {"on_each_member's_sign": {"agree": 5, "disagree": 0}, "on_each_pair's_order": {"agree": 2, "disagree": 0, "too_close_to_tell": 8}}, "r²SCAN+rVV10 against rev-vdW-DF2": {"on_each_member's_sign": {"agree": 5, "disagree": 0}, "on_each_pair's_order": {"agree": 2, "disagree": 0, "too_close_to_tell": 8}, "mean_difference": -0.116, "mean_absolute_difference_as_percent_of_the_mean_size": 4.8, "mean_absolute_difference_in_changes_between_members_as_percent_of_their_mean_size": null}, "optB88-vdW against rev-vdW-DF2": {"on_each_member's_sign": {"agree": 5, "disagree": 0}, "on_each_pair's_order": {"agree": 2, "disagree": 0, "too_close_to_tell": 8}, "mean_difference": 0.004, "mean_absolute_difference_as_percent_of_the_mean_size": 0.2, "mean_absolute_difference_in_changes_between_members_as_percent_of_their_mean_size": null}, "BEEF-vdW against rev-vdW-DF2": {"on_each_member's_sign": {"agree": 5, "disagree": 0}, "on_each_pair's_order": {"agree": 2, "disagree": 0, "too_close_to_tell": 8}, "mean_difference": 0.066, "mean_absolute_difference_as_percent_of_the_mean_size": 2.7, "mean_absolute_difference_in_changes_between_members_as_percent_of_their_mean_size": null}}}]}